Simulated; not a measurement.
{"material": "P-4m2 InGaP₂(100) [zincblende (110)] on Cm AlGa₃N₄(010) [wurtzite (11-20)]", "family": "junctions of semiconductors and insulators", "design": {"substrate": "AlGa3N4", "film": "InGaP2", "fit": 1}, "method": "One abrupt interface between two stoichiometric slabs in vacuum, at 0 K, with the film strained to the substrate. Indices are on the axes of each space group's standard setting. Each crystal was relaxed beforehand in r²SCAN+rVV10 in VASP. The learned potential PET-MAD ranked its faces and endings, and with D3 chose the arrangement, and but for magnetic metals and some other magnets set the film's thinning and inner displacements and each slab's far face, which DFT holds as they are. r²SCAN+rVV10 in our DFT code (PAW, 480 eV, dipole correction) relaxed up to 6 Å on each side of the interface, and the same atoms of each slab alone, for up to three pairs of endings. The values are those of the pair with the highest work of separation less the cost of its two cuts, which is the potential's less what the bare slabs gain in DFT. Band edges are those of the unstrained bulk crystals in HSE06, plus any spin–orbit shift from r²SCAN in VASP, lined up by the atoms' potentials in each slab's middle, and followed to the interface along any field there.", "check_against_measurements": {"summary": "The valence offsets were compared with published measurements on 103 pairs, whatever face was measured, and the conduction offsets on 40, many of them derived from measured gaps. They were 0.91 and 0.93 eV off (root mean square). Half of the valence offsets were within 0.38 eV, but 19 missed by over 1 eV, and the worst by 3.9 eV. Sorted afterwards, those with a face that is said to be made neutral by a partly filled plane, or with a warning of a field, did no better than predicting no change, and those with a gap of over 6 eV were about 1.2 eV off. The work and the dipole are unchecked. About a fifth of the library was added after this comparison: most of its magnets, ordered alloys and semimetals, every crystal of over 24 atoms, and those with Pr, Nd or a noble gas.", "properties": {"valence offset": {"bar": "missed, with a mean error in a change of 0.92 eV, against a bar of 0.35 and 1.76 for predicting no change", "least_change_taken_as_resolved": "0.95 eV"}, "conduction offset": {"bar": "missed, with a mean error in a change of 0.70 eV, against a bar of 0.35 and 1.42 for predicting no change", "least_change_taken_as_resolved": "0.95 eV"}}}, "known_limit": "Our DFT code often warns that a k-mesh, which is shifted off Γ, lacks the crystal's symmetry. For 107 bulk crystals with that warning, the HSE06 gaps were within 0.1 eV of VASP's. Its effect on the slabs is untested.", "warnings": ["Under this face, InGaP₂'s ordered cell has planes with unlike shares of In and Ga, where a random alloy's are alike. So its bare levels and the values belong to this ordering and ending, and needn't be the alloy's.", "AlGa₃N₄ is a small ordered cell, which stands for a crystal whose mixed atoms are usually disordered. Its gap and band edges may differ from a random one's by a few tenths of an eV.", "InGaP₂ is a small ordered cell, which stands for a crystal whose mixed atoms are usually disordered. Its gap and band edges may differ from a random one's by a few tenths of an eV.", "Nothing tests how far the two crystals would react in time, or whether this interface could be grown. Other faces, endings or oxygen contents can give very different values."], "caution": "Some of these results are doubtful; see the notes after them.", "substrate": {"formula": "AlGa3N4", "space_group": "Cm", "lattice_lengths_A": [11.642, 3.161, 5.475], "face": "(010)", "cells_in_the_ending": 1, "outer_planes_before_relaxing": "AlGa₃N₄, AlGa₃N₄ at 1.6 Å", "on_the_relaxed_bare_face": "each element's outermost atom lies at a depth of 0.0 Å for N, 0.2 Å for Ga and 0.3 Å for Al", "hse06_gap_eV": 3.73, "r2scan_rvv10_gap_without_spin_orbit_coupling_eV": 2.87, "spin_orbit_coupling_included": true, "bare_ionisation_energy_eV": 6.68, "bare_electron_affinity_eV": 2.95}, "film": {"formula": "InGaP2", "space_group": "P-4m2", "lattice_lengths_A": [3.985, 3.985, 5.709], "face": "(100)", "cells_in_the_ending": 1, "outer_planes_before_relaxing": "GaP, InP at 2.0 Å", "on_the_relaxed_bare_face": "each element's outermost atom lies at a depth of 0.0 Å for P, 0.7 Å for Ga and 2.2 Å for In", "note": "The lattice lengths are the unstrained crystal's, and the bare levels the strained film's.", "hse06_gap_eV": 1.78, "r2scan_rvv10_gap_without_spin_orbit_coupling_eV": 1.39, "spin_orbit_coupling_included": true, "bare_ionisation_energy_eV": 5.76, "bare_electron_affinity_eV": 3.98}, "fit": "5 cells of InGaP₂(100) on 2 of AlGa₃N₄(010), with [001] along [001], in 112.5 Å² and 312 atoms; the film is strained by +3.1% and −4.1% in the plane and +1.2% along its normal", "values": {"valence_offset_eV": 1.38, "conduction_offset_eV": -0.57, "work_of_separation_J_per_m2": 1.33, "shortest_distance_across_A": 1.76, "interface_dipole_eV": 0.46, "alignment": "straddling (type I), with the lower conduction edge in InGaP₂ and the higher valence edge in InGaP₂"}, "standard_errors": {}, "definitions": {"valence_offset_eV": "The film's valence edge less the substrate's.", "conduction_offset_eV": "The film's conduction edge less the substrate's.", "work_of_separation_J_per_m2": "The energy to part the interface into two relaxed slabs, with the film still strained.", "shortest_distance_across_A": "The shortest distance between an atom of the substrate and one of the film.", "interface_dipole_eV": "How far joining raises the film's levels against the substrate's, from where a common vacuum level puts them."}, "search": ["the learned potential PET-MAD, with D3's dispersion, relaxed 32 placings of 2 pairs of endings, and has a work of separation of 1.36 J/m² for this one", "AlGa₃N₄ ends, before relaxing and in one cell of its face, in AlGa₃N₄, AlGa₃N₄ at 1.6 Å", "InGaP₂ ends, before relaxing and in one cell of its face, in GaP, InP at 2.0 Å", "AlGa₃N₄'s indices are on its ordered cell's axes, and its (010) is the (11-20) face of its parent wurtzite", "InGaP₂'s indices are on its ordered cell's axes, and its (100) is the (110) face of its parent zincblende"], "other_endings": ["in the same DFT with InGaP₂ ending in InP, GaP at 2.0 Å, which ranks 0.25 J/m² behind: valence offset +1.41 eV, conduction offset −0.55 eV, dipole +0.08 eV and work of separation 1.08 J/m², with a bare ionisation energy of 5.36 eV for InGaP₂ and P–N nearest across (its joined cell's furthest atom, of P, moved 0.72 Å)"], "bonding": "shortest distance across 1.76 Å (P–N, the film's atom first); contacts within 1.17 times their covalent radii and 0.7 Å of both atoms' shortest: P–N 2.7 per nm² at 1.76–1.81 Å, Ga–N 3.6 per nm² at 1.92–2.08 Å, P–Ga 2.7 per nm² at 2.29–2.35 Å, Ga–Ga 2.7 per nm² at 2.33–2.62 Å", "structure": {"cell_A": [[5.475, 0.0, 0.0], [0.002, 20.548, 0.0], [0.0, 0.0, 56.0]], "symbols": "Ga Ga Ga Al N N N N Ga Ga Ga Al N N N N Ga Ga Ga Al N N N N Ga Ga Ga Al N N N N Ga Ga Ga Al N N N N Ga Ga Ga Al N N N N Ga Ga Ga Al N N N N Ga Ga Ga Al N N N N Ga Ga Ga Al N N N N Ga Ga Ga Al N N N N Ga Ga Ga Al N N N N Ga Ga Ga Al N N N N Ga Ga Ga Al N N N N Ga Ga Ga Al N N N N Ga Ga Ga Al N N N N Ga Ga Ga Al N N N N Ga Ga Ga Al N N N N Ga Ga Ga Al N N N N Ga Ga Ga Al N N N N Ga Ga Ga Al N N N N Ga Ga Ga Al N N N N Ga Ga Ga Al N N N N Ga Ga Ga Al N N N N Ga Ga Ga Al N N N N In P Ga P In P Ga P In P Ga P In P Ga P In P Ga P In P Ga P In P Ga P In P Ga P In P Ga P In P Ga P In P Ga P In P Ga P In P Ga P In P Ga P In P Ga P In P Ga P In P Ga P In P Ga P In P Ga P In P Ga P In P Ga P In P Ga P In P Ga P In P Ga P In P Ga P In P Ga P In P Ga P In P Ga P In P Ga P In P Ga P", "substrate_atoms": 192, "positions_from_the_learned_potential_A": [[2.54, 5.03, 7.54], [1.08, 2.45, 7.56], [2.56, 20.45, 7.55], [1.09, 7.61, 7.58], [2.76, 3.22, 7.4], [0.88, 0.65, 7.29], [2.71, 8.36, 7.35], [0.9, 5.85, 7.34], [5.45, 10.28, 8.86], [3.67, 7.72, 8.87], [5.46, 5.15, 8.86], [3.66, 2.59, 8.9], [0.04, 8.32, 8.93], [3.65, 5.78, 8.91], [5.44, 3.2, 8.91], [3.65, 0.69, 8.9], [2.73, 5.14, 10.51], [0.92, 2.58, 10.52], [2.74, 0.01, 10.52], [0.92, 7.72, 10.52], [2.78, 3.17, 10.5], [0.9, 0.63, 10.48], [2.71, 8.34, 10.5], [0.91, 5.81, 10.49], [5.48, 10.27, 12.08], [3.65, 7.72, 12.08], [0.01, 5.16, 12.08], [3.65, 2.59, 12.08], [0.04, 8.31, 12.08], [3.65, 5.77, 12.08], [5.44, 3.21, 12.08], [3.66, 0.69, 12.08], [2.74, 5.14, 13.66], [0.91, 2.58, 13.66], [2.75, 0.02, 13.66], [0.92, 7.72, 13.66], [2.78, 3.17, 13.66], [0.91, 0.64, 13.66], [2.7, 8.34, 13.66], [0.92, 5.83, 13.66], [5.48, 10.27, 15.24], [3.65, 7.72, 15.24], [0.01, 5.16, 15.24], [3.65, 2.59, 15.24], [0.04, 8.31, 15.24], [3.65, 5.77, 15.24], [5.44, 3.21, 15.24], [3.66, 0.69, 15.24], [2.74, 5.14, 16.82], [0.91, 2.58, 16.82], [2.75, 0.02, 16.82], [0.92, 7.72, 16.82], [2.78, 3.17, 16.82], [0.91, 0.64, 16.82], [2.7, 8.34, 16.82], [0.92, 5.83, 16.82], [5.48, 10.27, 18.4], [3.65, 7.72, 18.4], [0.01, 5.16, 18.4], [3.65, 2.59, 18.4], [0.04, 8.31, 18.4], [3.65, 5.77, 18.4], [5.44, 3.21, 18.4], [3.66, 0.69, 18.4], [2.74, 5.14, 19.96], [0.93, 2.57, 19.96], [2.74, 0.01, 19.99], [0.92, 7.73, 19.95], [2.79, 3.18, 19.99], [0.91, 0.64, 20.01], [2.7, 8.35, 19.98], [0.93, 5.83, 19.99], [0.01, 10.29, 21.55], [3.66, 7.74, 21.52], [0.01, 5.16, 21.53], [3.69, 2.57, 21.51], [0.03, 8.33, 21.52], [3.66, 5.8, 21.56], [5.47, 3.21, 21.59], [3.64, 0.69, 21.62], [2.74, 5.19, 23.11], [1.03, 2.58, 23.1], [2.7, 20.53, 23.21], [0.91, 7.75, 23.04], [2.85, 3.25, 23.11], [0.87, 0.68, 23.22], [2.69, 8.37, 23.12], [0.93, 5.87, 23.11], [0.13, 10.26, 24.86], [3.49, 7.74, 24.71], [0.01, 5.42, 24.72], [3.94, 2.61, 24.43], [5.45, 8.23, 24.68], [3.61, 5.8, 24.77], [0.12, 3.41, 24.77], [3.65, 0.86, 24.8], [2.54, 15.3, 7.54], [1.08, 12.72, 7.56], [2.56, 10.17, 7.55], [1.09, 17.89, 7.58], [2.76, 13.49, 7.4], [0.88, 10.92, 7.29], [2.71, 18.64, 7.35], [0.9, 16.13, 7.34], [5.45, 0.0, 8.86], [3.67, 17.99, 8.87], [5.46, 15.43, 8.86], [3.67, 12.86, 8.9], [0.04, 18.6, 8.93], [3.65, 16.06, 8.91], [5.44, 13.48, 8.91], [3.65, 10.96, 8.9], [2.73, 15.41, 10.51], [0.92, 12.86, 10.52], [2.74, 10.29, 10.52], [0.92, 17.99, 10.52], [2.78, 13.45, 10.5], [0.9, 10.91, 10.48], [2.71, 18.61, 10.5], [0.91, 16.09, 10.49], [5.48, 20.55, 12.08], [3.65, 17.99, 12.08], [0.01, 15.43, 12.08], [3.65, 12.86, 12.08], [0.04, 18.59, 12.08], [3.65, 16.05, 12.08], [5.44, 13.48, 12.08], [3.66, 10.96, 12.08], [2.74, 15.41, 13.66], [0.92, 12.86, 13.66], [2.75, 10.29, 13.66], [0.92, 18.0, 13.66], [2.78, 13.45, 13.66], [0.91, 10.91, 13.66], [2.7, 18.62, 13.66], [0.92, 16.1, 13.66], [5.48, 20.55, 15.24], [3.65, 17.99, 15.24], [0.01, 15.43, 15.24], [3.65, 12.86, 15.24], [0.04, 18.59, 15.24], [3.65, 16.05, 15.24], [5.44, 13.48, 15.24], [3.66, 10.96, 15.24], [2.74, 15.41, 16.82], [0.92, 12.86, 16.82], [2.75, 10.29, 16.82], [0.92, 18.0, 16.82], [2.78, 13.45, 16.82], [0.91, 10.91, 16.82], [2.7, 18.62, 16.82], [0.92, 16.1, 16.82], [5.48, 20.55, 18.4], [3.65, 17.99, 18.4], [0.01, 15.43, 18.4], [3.65, 12.86, 18.4], [0.04, 18.59, 18.4], [3.65, 16.05, 18.4], [5.44, 13.48, 18.4], [3.66, 10.96, 18.4], [2.74, 15.42, 19.98], [0.93, 12.86, 19.96], [2.75, 10.3, 19.96], [0.91, 17.99, 19.95], [2.78, 13.45, 19.98], [0.92, 10.92, 19.98], [2.69, 18.61, 19.97], [0.92, 16.08, 19.99], [5.46, 20.53, 21.58], [3.63, 18.0, 21.57], [5.46, 15.42, 21.54], [3.67, 12.84, 21.52], [0.0, 18.58, 21.47], [3.63, 16.04, 21.59], [5.45, 13.46, 21.57], [3.67, 10.95, 21.56], [2.71, 15.37, 23.15], [0.95, 12.82, 23.1], [2.78, 10.32, 23.13], [0.83, 17.96, 23.06], [2.82, 13.4, 23.13], [0.92, 10.88, 23.17], [2.59, 18.6, 23.1], [0.89, 16.04, 23.13], [5.36, 20.38, 24.72], [3.54, 17.92, 24.72], [5.44, 15.53, 24.73], [3.73, 12.76, 24.62], [5.23, 18.56, 24.37], [3.56, 15.81, 24.82], [0.07, 13.43, 24.81], [3.74, 10.91, 24.78], [4.73, 16.31, 48.17], [3.42, 18.37, 48.71], [2.38, 18.37, 46.56], [1.13, 16.31, 46.54], [5.11, 16.31, 44.48], [3.63, 18.37, 44.51], [2.39, 18.37, 42.49], [1.15, 16.31, 42.49], [5.12, 16.32, 40.48], [3.65, 18.38, 40.47], [2.39, 18.37, 38.46], [1.15, 16.31, 38.46], [5.12, 16.32, 36.44], [3.65, 18.38, 36.44], [2.39, 18.37, 34.42], [1.15, 16.31, 34.42], [5.12, 16.32, 32.41], [3.65, 18.38, 32.41], [2.33, 18.37, 30.52], [1.19, 16.29, 30.48], [5.03, 16.36, 28.63], [3.54, 18.36, 28.58], [2.25, 18.41, 26.61], [0.91, 16.51, 26.6], [4.73, 20.42, 48.17], [3.42, 1.93, 48.71], [2.38, 1.93, 46.56], [1.13, 20.42, 46.54], [5.11, 20.42, 44.48], [3.62, 1.93, 44.51], [2.38, 1.93, 42.49], [1.15, 20.42, 42.49], [5.12, 20.43, 40.48], [3.65, 1.94, 40.47], [2.38, 1.93, 38.46], [1.15, 20.42, 38.46], [5.12, 20.43, 36.44], [3.65, 1.94, 36.44], [2.38, 1.93, 34.42], [1.15, 20.42, 34.42], [5.12, 20.43, 32.41], [3.65, 1.94, 32.41], [2.36, 1.97, 30.44], [1.18, 20.46, 30.48], [4.99, 20.38, 28.65], [3.66, 1.95, 28.44], [2.6, 1.3, 26.45], [1.0, 20.33, 26.7], [4.73, 3.99, 48.17], [3.42, 6.04, 48.71], [2.38, 6.04, 46.56], [1.13, 3.98, 46.54], [5.11, 3.98, 44.48], [3.63, 6.04, 44.51], [2.38, 6.04, 42.49], [1.15, 3.98, 42.49], [5.12, 3.99, 40.48], [3.65, 6.05, 40.47], [2.38, 6.04, 38.46], [1.15, 3.98, 38.46], [5.12, 3.99, 36.44], [3.65, 6.05, 36.44], [2.38, 6.04, 34.42], [1.15, 3.98, 34.42], [5.12, 3.99, 32.41], [3.65, 6.05, 32.41], [2.39, 6.05, 30.37], [1.13, 4.02, 30.35], [5.22, 3.9, 28.28], [3.64, 5.97, 28.27], [2.48, 5.38, 26.3], [1.22, 3.33, 26.16], [4.73, 8.1, 48.17], [3.42, 10.15, 48.71], [2.38, 10.15, 46.56], [1.13, 8.09, 46.54], [5.11, 8.09, 44.48], [3.63, 10.15, 44.51], [2.38, 10.15, 42.49], [1.15, 8.09, 42.49], [5.12, 8.1, 40.48], [3.65, 10.16, 40.47], [2.38, 10.15, 38.46], [1.15, 8.09, 38.46], [5.12, 8.1, 36.44], [3.65, 10.16, 36.44], [2.38, 10.15, 34.42], [1.15, 8.09, 34.42], [5.12, 8.1, 32.41], [3.65, 10.16, 32.41], [2.46, 10.17, 30.3], [1.13, 8.11, 30.25], [5.14, 8.11, 28.16], [3.68, 10.26, 28.16], [2.29, 10.56, 26.16], [1.02, 7.56, 25.96], [4.73, 12.2, 48.17], [3.42, 14.26, 48.71], [2.38, 14.26, 46.56], [1.13, 12.2, 46.54], [5.11, 12.2, 44.48], [3.63, 14.26, 44.51], [2.38, 14.26, 42.49], [1.15, 12.2, 42.49], [5.12, 12.21, 40.48], [3.65, 14.27, 40.47], [2.38, 14.26, 38.46], [1.15, 12.2, 38.46], [5.12, 12.21, 36.44], [3.65, 14.27, 36.44], [2.38, 14.26, 34.42], [1.15, 12.2, 34.42], [5.12, 12.21, 32.41], [3.65, 14.27, 32.41], [2.39, 14.23, 30.41], [1.15, 12.18, 30.32], [5.3, 12.35, 28.19], [3.67, 14.28, 28.4], [2.62, 15.05, 26.42], [1.29, 13.02, 26.05]], "relaxed_positions_A": [[2.54, 5.03, 7.54], [1.08, 2.45, 7.56], [2.56, 20.45, 7.55], [1.09, 7.61, 7.58], [2.76, 3.22, 7.4], [0.88, 0.65, 7.29], [2.71, 8.36, 7.35], [0.9, 5.85, 7.34], [5.45, 10.28, 8.86], [3.67, 7.72, 8.87], [5.46, 5.15, 8.86], [3.66, 2.59, 8.9], [0.04, 8.32, 8.93], [3.65, 5.78, 8.91], [5.44, 3.2, 8.91], [3.65, 0.69, 8.9], [2.73, 5.14, 10.51], [0.92, 2.58, 10.52], [2.74, 0.01, 10.52], [0.92, 7.72, 10.52], [2.78, 3.17, 10.5], [0.9, 0.63, 10.48], [2.71, 8.34, 10.5], [0.91, 5.81, 10.49], [5.48, 10.27, 12.08], [3.65, 7.72, 12.08], [0.01, 5.16, 12.08], [3.65, 2.59, 12.08], [0.04, 8.31, 12.08], [3.65, 5.77, 12.08], [5.44, 3.21, 12.08], [3.66, 0.69, 12.08], [2.74, 5.14, 13.66], [0.91, 2.58, 13.66], [2.75, 0.02, 13.66], [0.92, 7.72, 13.66], [2.78, 3.17, 13.66], [0.91, 0.64, 13.66], [2.7, 8.34, 13.66], [0.92, 5.83, 13.66], [5.48, 10.27, 15.24], [3.65, 7.72, 15.24], [0.01, 5.16, 15.24], [3.65, 2.59, 15.24], [0.04, 8.31, 15.24], [3.65, 5.77, 15.24], [5.44, 3.21, 15.24], [3.66, 0.69, 15.24], [2.74, 5.14, 16.82], [0.91, 2.58, 16.82], [2.75, 0.02, 16.82], [0.92, 7.72, 16.82], [2.78, 3.17, 16.82], [0.91, 0.64, 16.82], [2.7, 8.34, 16.82], [0.92, 5.83, 16.82], [5.48, 10.27, 18.4], [3.65, 7.72, 18.4], [0.01, 5.16, 18.4], [3.65, 2.59, 18.4], [0.04, 8.31, 18.4], [3.65, 5.77, 18.4], [5.44, 3.21, 18.4], [3.66, 0.69, 18.4], [2.73, 5.14, 19.97], [0.92, 2.57, 19.98], [2.74, 0.01, 20.0], [0.93, 7.74, 19.96], [2.78, 3.18, 19.98], [0.9, 0.64, 20.01], [2.71, 8.35, 19.96], [0.92, 5.83, 19.97], [0.05, 10.29, 21.59], [3.68, 7.74, 21.53], [-0.02, 5.17, 21.52], [3.67, 2.58, 21.53], [0.06, 8.33, 21.53], [3.63, 5.8, 21.54], [5.45, 3.22, 21.58], [3.62, 0.69, 21.63], [2.67, 5.23, 23.1], [0.99, 2.61, 23.13], [2.67, 20.55, 23.24], [0.97, 7.75, 23.05], [2.82, 3.27, 23.11], [0.85, 0.7, 23.22], [2.74, 8.36, 23.08], [0.86, 5.86, 23.08], [0.31, 10.21, 24.95], [3.55, 7.91, 24.82], [-0.16, 5.44, 24.68], [3.86, 2.67, 24.5], [5.59, 8.19, 24.67], [3.48, 5.88, 24.7], [0.08, 3.45, 24.8], [3.6, 0.9, 24.83], [2.54, 15.3, 7.54], [1.08, 12.72, 7.56], [2.56, 10.17, 7.55], [1.09, 17.89, 7.58], [2.76, 13.49, 7.4], [0.88, 10.92, 7.29], [2.71, 18.64, 7.35], [0.9, 16.13, 7.34], [5.45, 0.0, 8.86], [3.67, 17.99, 8.87], [5.46, 15.43, 8.86], [3.67, 12.86, 8.9], [0.04, 18.6, 8.93], [3.65, 16.06, 8.91], [5.44, 13.48, 8.91], [3.65, 10.96, 8.9], [2.73, 15.41, 10.51], [0.92, 12.86, 10.52], [2.74, 10.29, 10.52], [0.92, 17.99, 10.52], [2.78, 13.45, 10.5], [0.9, 10.91, 10.48], [2.71, 18.61, 10.5], [0.91, 16.09, 10.49], [5.48, 20.55, 12.08], [3.65, 17.99, 12.08], [0.01, 15.43, 12.08], [3.65, 12.86, 12.08], [0.04, 18.59, 12.08], [3.65, 16.05, 12.08], [5.44, 13.48, 12.08], [3.66, 10.96, 12.08], [2.74, 15.41, 13.66], [0.92, 12.86, 13.66], [2.75, 10.29, 13.66], [0.92, 18.0, 13.66], [2.78, 13.45, 13.66], [0.91, 10.91, 13.66], [2.7, 18.62, 13.66], [0.92, 16.1, 13.66], [5.48, 20.55, 15.24], [3.65, 17.99, 15.24], [0.01, 15.43, 15.24], [3.65, 12.86, 15.24], [0.04, 18.59, 15.24], [3.65, 16.05, 15.24], [5.44, 13.48, 15.24], [3.66, 10.96, 15.24], [2.74, 15.41, 16.82], [0.92, 12.86, 16.82], [2.75, 10.29, 16.82], [0.92, 18.0, 16.82], [2.78, 13.45, 16.82], [0.91, 10.91, 16.82], [2.7, 18.62, 16.82], [0.92, 16.1, 16.82], [5.48, 20.55, 18.4], [3.65, 17.99, 18.4], [0.01, 15.43, 18.4], [3.65, 12.86, 18.4], [0.04, 18.59, 18.4], [3.65, 16.05, 18.4], [5.44, 13.48, 18.4], [3.66, 10.96, 18.4], [2.73, 15.42, 19.99], [0.93, 12.86, 19.97], [2.77, 10.3, 19.98], [0.91, 17.99, 19.96], [2.78, 13.45, 19.98], [0.93, 10.91, 19.98], [2.69, 18.62, 19.96], [0.91, 16.09, 19.98], [5.45, 20.53, 21.6], [3.62, 18.01, 21.58], [5.46, 15.42, 21.56], [3.68, 12.85, 21.54], [-0.01, 18.59, 21.47], [3.62, 16.04, 21.6], [5.46, 13.46, 21.57], [3.71, 10.96, 21.55], [2.69, 15.37, 23.18], [0.94, 12.81, 23.13], [2.85, 10.3, 23.15], [0.82, 17.98, 23.07], [2.81, 13.4, 23.14], [0.99, 10.88, 23.18], [2.58, 18.62, 23.09], [0.87, 16.06, 23.14], [5.32, 20.41, 24.72], [3.52, 17.93, 24.74], [5.39, 15.53, 24.74], [3.68, 12.71, 24.67], [5.21, 18.6, 24.36], [3.52, 15.87, 24.84], [0.02, 13.5, 24.79], [3.87, 10.87, 24.79], [4.73, 16.27, 48.21], [3.42, 18.32, 48.74], [2.39, 18.32, 46.6], [1.14, 16.27, 46.57], [5.11, 16.27, 44.52], [3.63, 18.32, 44.55], [2.39, 18.32, 42.53], [1.15, 16.26, 42.53], [5.12, 16.27, 40.51], [3.65, 18.33, 40.51], [2.39, 18.32, 38.49], [1.15, 16.26, 38.49], [5.12, 16.27, 36.48], [3.65, 18.33, 36.48], [2.39, 18.32, 34.46], [1.15, 16.26, 34.46], [5.12, 16.27, 32.44], [3.65, 18.33, 32.44], [2.32, 18.31, 30.54], [1.18, 16.23, 30.5], [5.01, 16.29, 28.64], [3.52, 18.31, 28.6], [2.22, 18.45, 26.61], [0.87, 16.56, 26.61], [4.73, 20.38, 48.21], [3.42, 1.88, 48.74], [2.38, 1.88, 46.6], [1.14, 20.38, 46.57], [5.11, 20.38, 44.52], [3.63, 1.88, 44.55], [2.39, 1.88, 42.53], [1.15, 20.37, 42.53], [5.12, 20.38, 40.51], [3.65, 1.89, 40.51], [2.39, 1.88, 38.49], [1.15, 20.37, 38.49], [5.12, 20.38, 36.48], [3.65, 1.89, 36.48], [2.39, 1.88, 34.46], [1.15, 20.37, 34.46], [5.12, 20.38, 32.44], [3.65, 1.89, 32.44], [2.36, 1.92, 30.47], [1.18, 20.4, 30.51], [4.96, 20.34, 28.69], [3.65, 1.92, 28.48], [2.55, 1.34, 26.49], [0.95, 20.36, 26.72], [4.73, 3.94, 48.21], [3.42, 5.99, 48.74], [2.38, 5.99, 46.6], [1.14, 3.94, 46.57], [5.11, 3.94, 44.52], [3.63, 5.99, 44.55], [2.39, 5.99, 42.53], [1.15, 3.93, 42.53], [5.12, 3.94, 40.51], [3.65, 6.0, 40.51], [2.39, 5.99, 38.49], [1.15, 3.93, 38.49], [5.12, 3.94, 36.48], [3.65, 6.0, 36.48], [2.39, 5.99, 34.46], [1.15, 3.93, 34.46], [5.12, 3.94, 32.44], [3.65, 6.0, 32.44], [2.39, 5.99, 30.41], [1.14, 3.96, 30.42], [5.23, 3.86, 28.33], [3.65, 5.88, 28.37], [2.46, 5.68, 26.31], [1.24, 3.46, 26.18], [4.73, 8.05, 48.21], [3.42, 10.1, 48.74], [2.38, 10.1, 46.6], [1.14, 8.05, 46.57], [5.11, 8.05, 44.52], [3.63, 10.1, 44.55], [2.39, 10.1, 42.53], [1.15, 8.04, 42.53], [5.12, 8.05, 40.51], [3.65, 10.11, 40.51], [2.39, 10.1, 38.49], [1.15, 8.04, 38.49], [5.12, 8.05, 36.48], [3.65, 10.11, 36.48], [2.39, 10.1, 34.46], [1.15, 8.04, 34.46], [5.12, 8.05, 32.44], [3.65, 10.11, 32.44], [2.47, 10.12, 30.32], [1.15, 8.05, 30.3], [5.05, 8.04, 28.24], [3.75, 10.22, 28.24], [2.64, 9.84, 26.1], [0.61, 7.19, 26.04], [4.73, 12.16, 48.21], [3.42, 14.21, 48.74], [2.38, 14.21, 46.6], [1.14, 12.16, 46.57], [5.11, 12.16, 44.52], [3.63, 14.21, 44.55], [2.39, 14.21, 42.53], [1.15, 12.15, 42.53], [5.12, 12.16, 40.51], [3.65, 14.22, 40.51], [2.39, 14.21, 38.49], [1.15, 12.15, 38.49], [5.12, 12.16, 36.48], [3.65, 14.22, 36.48], [2.39, 14.21, 34.46], [1.15, 12.15, 34.46], [5.12, 12.16, 32.44], [3.65, 14.22, 32.44], [2.41, 14.16, 30.41], [1.14, 12.13, 30.35], [5.38, 12.29, 28.13], [3.67, 14.2, 28.38], [2.55, 15.05, 26.43], [1.31, 13.03, 25.99]], "largest_force_eV_per_A": 0.081}, "notes_on_the_results": {"warnings": ["The crystals have begun to react or mix, and the values include that. These atoms have lost at least half of their shortest bonds to their own crystal, and are bonded to the other: 1 Ga of InGaP₂ (from P to N)."]}, "run_times": ["structure search with the learned potential PET-MAD and D3 (312 atoms): 768 s on 16 vCPUs (Intel Xeon).", "r²SCAN+rVV10 potentials and edges of a bulk crystal in our DFT code, 2 runs (4 to 8 atoms): 5 to 8 s each on 16 vCPUs (AMD EPYC, Intel Xeon).", "HSE06 band edges of a bulk crystal in our DFT code, 2 runs (4 to 8 atoms): 8 to 14 s each on 16 vCPUs (AMD EPYC, Intel Xeon).", "r²SCAN+rVV10 relaxation of a slab in our DFT code, 2 runs (312 atoms): 2,429 to 3,503 s each on 60 vCPUs (Intel Xeon).", "r²SCAN+rVV10 single point of a slab in our DFT code, 2 runs (312 atoms): 336 to 592 s each on 60 vCPUs (AMD EPYC, Intel Xeon).", "r²SCAN+rVV10 relaxation of a slab in our DFT code, 3 runs (120 to 192 atoms): 173 to 670 s each on 16 vCPUs (AMD EPYC, Intel Xeon).", "r²SCAN+rVV10 single point of a slab in our DFT code, 3 runs (120 to 192 atoms): 87 to 124 s each on 16 vCPUs (AMD EPYC)."]}